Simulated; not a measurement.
{"formula": "Ba5Ir2O9", "space_group": "P321", "property": "infrared spectrum", "method": {"name": "r²SCAN, from the harmonic vibrations at Γ and the Born charges", "program": "dft", "known_error": "In our tests of r²SCAN on 200 measured infrared and Raman lines of 41 crystals, half of the frequencies were within 1.6% and nine in ten within 7%, soft ones worst, but no intensity was compared with a measurement."}, "notes": ["By symmetry, the optical modes are 22A1, seen in Raman spectra alone; 25A2, seen in infrared spectra alone; and 47E, seen in both Raman and infrared spectra.", "Only a few kinds of bond are examined in naming a mode's motion, so it may also stretch others.", "The lines are at their harmonic, transverse frequencies. Stability away from Γ wasn't calculated. Intensities are areas, averaged over directions and for a mole of the formula as it's written. A relative one has the largest as 100, and is null where symmetry forbids the line. Brackets give the direction of the field that is absorbed. Only the main shares of the kinetic energy are given.", "The values leave out spin–orbit coupling."], "caution": "The crystal's structure or ground state is in some doubt; see the notes after the results.", "structure": {"cell": {"a": 10.173, "c": 8.882}, "sites": [["Ba", "1a", 0, 0, 0], ["Ba", "2d", "1/3", "2/3", 0.2463], ["Ba", "3e", 0.6342, 0, 0], ["Ba", "3f", 0.6717, 0, 0.5], ["Ba", "6g", 0.0335, 0.3371, 0.7351], ["Ir", "2c", 0, 0, 0.3598], ["Ir", "2d", "1/3", "2/3", 0.6052], ["Ir", "2d", "1/3", "2/3", 0.8854], ["O", "3f", 0.1596, 0, 0.5], ["O", "6g", 0.0076, 0.8402, 0.2272], ["O", "6g", 0.1604, 0.6503, 0.7455], ["O", "6g", 0.1802, 0.4966, 0.0182], ["O", "6g", 0.1816, 0.5028, 0.4724]], "relaxed_in": "r²SCAN", "starting_structure": "a guess, made by putting other elements into another crystal's structure, and relaxing or resizing it with learned potentials"}, "values": {"infrared_active_lines": 72, "strongest_line_cm-1": 449, "its_intensity_km_per_mol": 2628, "total_intensity_km_per_mol": 10624, "highest_polar_longitudinal_frequency_cm-1": 633, "lines": [{"frequency_cm-1": 46, "symmetry": "A2 (∥ c)", "relative_intensity": 0, "raman_active": false, "kinetic_energy": "Ir 44%, Ba 41%", "motion": "shifts Ir₂O₉ groups"}, {"frequency_cm-1": 51, "symmetry": "E (⊥ c)", "relative_intensity": 0, "raman_active": true, "kinetic_energy": "Ba 92%"}, {"frequency_cm-1": 58, "symmetry": "A1", "relative_intensity": null, "raman_active": true, "kinetic_energy": "Ir 56%, Ba 27%, O 17%", "motion": "shifts Ir₂O₉ groups"}, {"frequency_cm-1": 60, "symmetry": "E (⊥ c)", "relative_intensity": 0, "raman_active": true, "kinetic_energy": "Ba 92%"}, {"frequency_cm-1": 66, "symmetry": "E (⊥ c)", "relative_intensity": 3, "raman_active": true, "kinetic_energy": "Ba 81%"}, {"frequency_cm-1": 71, "symmetry": "E (⊥ c)", "relative_intensity": 0, "raman_active": true, "kinetic_energy": "Ba 94%"}, {"frequency_cm-1": 71, "symmetry": "E (⊥ c)", "relative_intensity": 1, "raman_active": true, "kinetic_energy": "Ba 92%"}, {"frequency_cm-1": 73, "symmetry": "A1", "relative_intensity": null, "raman_active": true, "kinetic_energy": "Ba 99%"}, {"frequency_cm-1": 73, "symmetry": "A2 (∥ c)", "relative_intensity": 0, "raman_active": false, "kinetic_energy": "Ba 94%"}, {"frequency_cm-1": 75, "symmetry": "E (⊥ c)", "relative_intensity": 0, "raman_active": true, "kinetic_energy": "Ba 90%"}, {"frequency_cm-1": 79, "symmetry": "E (⊥ c)", "relative_intensity": 1, "raman_active": true, "kinetic_energy": "Ba 85%"}, {"frequency_cm-1": 82, "symmetry": "A2 (∥ c)", "relative_intensity": 7, "raman_active": false, "kinetic_energy": "Ba 67%, Ir 26%"}, {"frequency_cm-1": 84, "symmetry": "E (⊥ c)", "relative_intensity": 0, "raman_active": true, "kinetic_energy": "Ba 79%, Ir 17%"}, {"frequency_cm-1": 86, "symmetry": "E (⊥ c)", "relative_intensity": 0, "raman_active": true, "kinetic_energy": "Ba 63%, Ir 30%"}, {"frequency_cm-1": 88, "symmetry": "A2 (∥ c)", "relative_intensity": 0, "raman_active": false, "kinetic_energy": "Ba 85%"}, {"frequency_cm-1": 90, "symmetry": "A1", "relative_intensity": null, "raman_active": true, "kinetic_energy": "Ba 98%"}, {"frequency_cm-1": 99, "symmetry": "A2 (∥ c)", "relative_intensity": 0, "raman_active": false, "kinetic_energy": "Ba 98%"}, {"frequency_cm-1": 100, "symmetry": "E (⊥ c)", "relative_intensity": 0, "raman_active": true, "kinetic_energy": "Ba 80%"}, {"frequency_cm-1": 101, "symmetry": "A1", "relative_intensity": null, "raman_active": true, "kinetic_energy": "Ba 96%"}, {"frequency_cm-1": 104, "symmetry": "E (⊥ c)", "relative_intensity": 8, "raman_active": true, "kinetic_energy": "Ba 64%, Ir 26%"}, {"frequency_cm-1": 105, "symmetry": "A1", "relative_intensity": null, "raman_active": true, "kinetic_energy": "Ba 99%"}, {"frequency_cm-1": 105, "symmetry": "A2 (∥ c)", "relative_intensity": 0, "raman_active": false, "kinetic_energy": "Ba 98%"}, {"frequency_cm-1": 110, "symmetry": "E (⊥ c)", "relative_intensity": 0, "raman_active": true, "kinetic_energy": "Ba 80%"}, {"frequency_cm-1": 114, "symmetry": "E (⊥ c)", "relative_intensity": 1, "raman_active": true, "kinetic_energy": "Ba 68%, Ir 24%"}, {"frequency_cm-1": 116, "symmetry": "A2 (∥ c)", "relative_intensity": 0, "raman_active": false, "kinetic_energy": "Ba 97%"}, {"frequency_cm-1": 117, "symmetry": "E (⊥ c)", "relative_intensity": 6, "raman_active": true, "kinetic_energy": "Ir 45%, Ba 44%"}, {"frequency_cm-1": 121, "symmetry": "E (⊥ c)", "relative_intensity": 10, "raman_active": true, "kinetic_energy": "Ba 75%, Ir 19%"}, {"frequency_cm-1": 124, "symmetry": "E (⊥ c)", "relative_intensity": 0, "raman_active": true, "kinetic_energy": "Ir 44%, Ba 41%, O 15%"}, {"frequency_cm-1": 128, "symmetry": "E (⊥ c)", "relative_intensity": 2, "raman_active": true, "kinetic_energy": "Ir 47%, Ba 37%, O 16%"}, {"frequency_cm-1": 132, "symmetry": "E (⊥ c)", "relative_intensity": 1, "raman_active": true, "kinetic_energy": "Ir 64%, O 20%, Ba 16%", "motion": "turns Ir₂O₉ groups"}, {"frequency_cm-1": 134, "symmetry": "E (⊥ c)", "relative_intensity": 9, "raman_active": true, "kinetic_energy": "Ba 61%, Ir 28%"}, {"frequency_cm-1": 138, "symmetry": "E (⊥ c)", "relative_intensity": 0, "raman_active": true, "kinetic_energy": "Ba 79%"}, {"frequency_cm-1": 143, "symmetry": "A1", "relative_intensity": null, "raman_active": true, "kinetic_energy": "Ba 88%"}, {"frequency_cm-1": 150, "symmetry": "A2 (∥ c)", "relative_intensity": 0, "raman_active": false, "kinetic_energy": "Ba 77%, O 23%"}, {"frequency_cm-1": 159, "symmetry": "A2 (∥ c)", "relative_intensity": 0, "raman_active": false, "kinetic_energy": "O 78%, Ba 22%", "motion": "turns Ir₂O₉ groups"}, {"frequency_cm-1": 172, "symmetry": "A2 (∥ c)", "relative_intensity": 7, "raman_active": false, "kinetic_energy": "O 57%, Ba 33%"}, {"frequency_cm-1": 181, "symmetry": "A2 (∥ c)", "relative_intensity": 0, "raman_active": false, "kinetic_energy": "Ba 52%, O 37%"}, {"frequency_cm-1": 182, "symmetry": "A1", "relative_intensity": null, "raman_active": true, "kinetic_energy": "Ba 71%, Ir 19%"}, {"frequency_cm-1": 184, "symmetry": "A2 (∥ c)", "relative_intensity": 18, "raman_active": false, "kinetic_energy": "Ba 69%, Ir 17%"}, {"frequency_cm-1": 195, "symmetry": "A1", "relative_intensity": null, "raman_active": true, "kinetic_energy": "O 87%", "motion": "turns Ir₂O₉ groups"}, {"frequency_cm-1": 230, "symmetry": "A1", "relative_intensity": null, "raman_active": true, "kinetic_energy": "Ir 77%, O 21%", "motion": "bends Ir₂O₉ groups"}, {"frequency_cm-1": 233, "symmetry": "A1", "relative_intensity": null, "raman_active": true, "kinetic_energy": "Ir 79%, O 20%", "motion": "bends Ir₂O₉ groups"}, {"frequency_cm-1": 234, "symmetry": "A2 (∥ c)", "relative_intensity": 0, "raman_active": false, "kinetic_energy": "O 98%", "motion": "bends Ir₂O₉ groups"}, {"frequency_cm-1": 236, "symmetry": "A2 (∥ c)", "relative_intensity": 0, "raman_active": false, "kinetic_energy": "Ir 80%, O 19%", "motion": "bends Ir₂O₉ groups"}, {"frequency_cm-1": 236, "symmetry": "E (⊥ c)", "relative_intensity": 1, "raman_active": true, "kinetic_energy": "O 91%", "motion": "bends Ir₂O₉ groups"}, {"frequency_cm-1": 249, "symmetry": "E (⊥ c)", "relative_intensity": 10, "raman_active": true, "kinetic_energy": "O 94%", "motion": "bends Ir₂O₉ groups"}, {"frequency_cm-1": 256, "symmetry": "A1", "relative_intensity": null, "raman_active": true, "kinetic_energy": "O 96%", "motion": "bends Ir₂O₉ groups"}, {"frequency_cm-1": 258, "symmetry": "A1", "relative_intensity": null, "raman_active": true, "kinetic_energy": "O 99%", "motion": "bends Ir₂O₉ groups"}, {"frequency_cm-1": 266, "symmetry": "E (⊥ c)", "relative_intensity": 2, "raman_active": true, "kinetic_energy": "O 93%", "motion": "bends Ir₂O₉ groups"}, {"frequency_cm-1": 284, "symmetry": "E (⊥ c)", "relative_intensity": 0, "raman_active": true, "kinetic_energy": "O 81%, Ir 19%", "motion": "bends Ir₂O₉ groups"}, {"frequency_cm-1": 287, "symmetry": "E (⊥ c)", "relative_intensity": 0, "raman_active": true, "kinetic_energy": "O 88%", "motion": "bends Ir₂O₉ groups"}, {"frequency_cm-1": 296, "symmetry": "E (⊥ c)", "relative_intensity": 0, "raman_active": true, "kinetic_energy": "O 90%", "motion": "bends Ir₂O₉ groups"}, {"frequency_cm-1": 310, "symmetry": "E (⊥ c)", "relative_intensity": 0, "raman_active": true, "kinetic_energy": "O 96%", "motion": "bends Ir₂O₉ groups"}, {"frequency_cm-1": 311, "symmetry": "E (⊥ c)", "relative_intensity": 0, "raman_active": true, "kinetic_energy": "O 97%", "motion": "bends Ir₂O₉ groups"}, {"frequency_cm-1": 315, "symmetry": "E (⊥ c)", "relative_intensity": 3, "raman_active": true, "kinetic_energy": "O 95%", "motion": "bends Ir₂O₉ groups"}, {"frequency_cm-1": 321, "symmetry": "A2 (∥ c)", "relative_intensity": 10, "raman_active": false, "kinetic_energy": "O 92%", "motion": "bends Ir₂O₉ groups"}, {"frequency_cm-1": 328, "symmetry": "E (⊥ c)", "relative_intensity": 3, "raman_active": true, "kinetic_energy": "O 97%", "motion": "bends Ir₂O₉ groups"}, {"frequency_cm-1": 329, "symmetry": "E (⊥ c)", "relative_intensity": 0, "raman_active": true, "kinetic_energy": "O 97%", "motion": "bends Ir₂O₉ groups"}, {"frequency_cm-1": 334, "symmetry": "A2 (∥ c)", "relative_intensity": 7, "raman_active": false, "kinetic_energy": "O 94%", "motion": "bends Ir₂O₉ groups"}, {"frequency_cm-1": 335, "symmetry": "E (⊥ c)", "relative_intensity": 0, "raman_active": true, "kinetic_energy": "O 97%", "motion": "bends Ir₂O₉ groups"}, {"frequency_cm-1": 339, "symmetry": "A2 (∥ c)", "relative_intensity": 7, "raman_active": false, "kinetic_energy": "O 97%", "motion": "bends Ir₂O₉ groups"}, {"frequency_cm-1": 342, "symmetry": "E (⊥ c)", "relative_intensity": 0, "raman_active": true, "kinetic_energy": "O 96%", "motion": "bends Ir₂O₉ groups"}, {"frequency_cm-1": 346, "symmetry": "E (⊥ c)", "relative_intensity": 0, "raman_active": true, "kinetic_energy": "O 95%", "motion": "bends Ir₂O₉ groups"}, {"frequency_cm-1": 347, "symmetry": "A1", "relative_intensity": null, "raman_active": true, "kinetic_energy": "O 90%", "motion": "bends Ir₂O₉ groups"}, {"frequency_cm-1": 356, "symmetry": "A2 (∥ c)", "relative_intensity": 0, "raman_active": false, "kinetic_energy": "O 99%", "motion": "bends Ir₂O₉ groups"}, {"frequency_cm-1": 360, "symmetry": "A1", "relative_intensity": null, "raman_active": true, "kinetic_energy": "O 100%", "motion": "bends Ir₂O₉ groups"}, {"frequency_cm-1": 362, "symmetry": "E (⊥ c)", "relative_intensity": 2, "raman_active": true, "kinetic_energy": "O 97%", "motion": "bends Ir₂O₉ groups"}, {"frequency_cm-1": 403, "symmetry": "A1", "relative_intensity": null, "raman_active": true, "kinetic_energy": "O 94%", "motion": "bends Ir₂O₉ groups"}, {"frequency_cm-1": 406, "symmetry": "E (⊥ c)", "relative_intensity": 0, "raman_active": true, "kinetic_energy": "O 93%", "motion": "stretches Ir–O antisymmetrically"}, {"frequency_cm-1": 412, "symmetry": "E (⊥ c)", "relative_intensity": 0, "raman_active": true, "kinetic_energy": "O 94%", "motion": "stretches Ir–O antisymmetrically"}, {"frequency_cm-1": 419, "symmetry": "A2 (∥ c)", "relative_intensity": 28, "raman_active": false, "kinetic_energy": "O 90%"}, {"frequency_cm-1": 429, "symmetry": "A2 (∥ c)", "relative_intensity": 23, "raman_active": false, "kinetic_energy": "O 91%", "motion": "stretches Ir–O"}, {"frequency_cm-1": 431, "symmetry": "A1", "relative_intensity": null, "raman_active": true, "kinetic_energy": "O 91%", "motion": "bends Ir₂O₉ groups"}, {"frequency_cm-1": 435, "symmetry": "E (⊥ c)", "relative_intensity": 0, "raman_active": true, "kinetic_energy": "O 89%", "motion": "stretches Ir–O antisymmetrically"}, {"frequency_cm-1": 441, "symmetry": "A2 (∥ c)", "relative_intensity": 29, "raman_active": false, "kinetic_energy": "O 83%, Ir 16%", "motion": "stretches Ir–O"}, {"frequency_cm-1": 449, "symmetry": "E (⊥ c)", "relative_intensity": 100, "raman_active": true, "kinetic_energy": "O 87%", "motion": "stretches Ir–O antisymmetrically"}, {"frequency_cm-1": 449, "symmetry": "A1", "relative_intensity": null, "raman_active": true, "kinetic_energy": "O 89%", "motion": "stretches Ir–O"}, {"frequency_cm-1": 478, "symmetry": "E (⊥ c)", "relative_intensity": 2, "raman_active": true, "kinetic_energy": "O 97%", "motion": "stretches Ir–O antisymmetrically"}, {"frequency_cm-1": 484, "symmetry": "E (⊥ c)", "relative_intensity": 2, "raman_active": true, "kinetic_energy": "O 98%", "motion": "stretches Ir–O antisymmetrically"}, {"frequency_cm-1": 486, "symmetry": "A1", "relative_intensity": null, "raman_active": true, "kinetic_energy": "O 88%", "motion": "stretches Ir–O symmetrically"}, {"frequency_cm-1": 489, "symmetry": "A2 (∥ c)", "relative_intensity": 16, "raman_active": false, "kinetic_energy": "O 94%", "motion": "stretches Ir–O symmetrically"}, {"frequency_cm-1": 495, "symmetry": "A2 (∥ c)", "relative_intensity": 1, "raman_active": false, "kinetic_energy": "O 99%", "motion": "stretches Ir–O"}, {"frequency_cm-1": 497, "symmetry": "E (⊥ c)", "relative_intensity": 2, "raman_active": true, "kinetic_energy": "O 95%", "motion": "stretches Ir–O antisymmetrically"}, {"frequency_cm-1": 500, "symmetry": "A1", "relative_intensity": null, "raman_active": true, "kinetic_energy": "O 95%", "motion": "stretches Ir–O symmetrically"}, {"frequency_cm-1": 513, "symmetry": "E (⊥ c)", "relative_intensity": 22, "raman_active": true, "kinetic_energy": "O 93%", "motion": "stretches Ir–O antisymmetrically"}, {"frequency_cm-1": 514, "symmetry": "A2 (∥ c)", "relative_intensity": 18, "raman_active": false, "kinetic_energy": "O 92%", "motion": "stretches Ir–O symmetrically"}, {"frequency_cm-1": 535, "symmetry": "E (⊥ c)", "relative_intensity": 21, "raman_active": true, "kinetic_energy": "O 90%", "motion": "stretches Ir–O"}, {"frequency_cm-1": 539, "symmetry": "E (⊥ c)", "relative_intensity": 2, "raman_active": true, "kinetic_energy": "O 99%", "motion": "stretches Ir–O"}, {"frequency_cm-1": 540, "symmetry": "A1", "relative_intensity": null, "raman_active": true, "kinetic_energy": "O 91%", "motion": "stretches Ir–O symmetrically"}, {"frequency_cm-1": 561, "symmetry": "E (⊥ c)", "relative_intensity": 0, "raman_active": true, "kinetic_energy": "O 95%", "motion": "stretches Ir–O"}, {"frequency_cm-1": 600, "symmetry": "A1", "relative_intensity": null, "raman_active": true, "kinetic_energy": "O 98%", "motion": "stretches Ir–O symmetrically"}, {"frequency_cm-1": 604, "symmetry": "A2 (∥ c)", "relative_intensity": 2, "raman_active": false, "kinetic_energy": "O 97%", "motion": "stretches Ir–O symmetrically"}, {"frequency_cm-1": 628, "symmetry": "E (⊥ c)", "relative_intensity": 5, "raman_active": true, "kinetic_energy": "O 95%", "motion": "stretches Ir–O"}, {"frequency_cm-1": 629, "symmetry": "A1", "relative_intensity": null, "raman_active": true, "kinetic_energy": "O 100%", "motion": "stretches Ir–O symmetrically"}]}, "ground_state": {"method": "r²SCAN", "program": "dft", "energy_above_hull_meV_per_atom": 0, "magnetic_order": "none"}, "notes_on_the_results": {"notes": ["The Born charges, as means over directions and each element's atoms, are 2.96 for Ba, 2.36 for Ir and −2.17 for O. A line's dipole needn't follow from the mean Born charges, since their principal values run from 1.49 to 6.23 for Ba, from 1.92 to 3.23 for Ir and from −3.93 to −0.98 for O.", "The remaining notes are on the crystal's structure and ground state.", "The ground state's band edges weren't searched for again with spin–orbit coupling, so its gap with that may be too wide.", "In r²SCAN, a gap as narrow as this crystal's is often half the real one, or less."]}, "run_times": {"this_property": ["r²SCAN DFPT Γ-point phonons, permittivity and Born charges with their ground state (48 atoms, 80 k-points, further k-points of its own for the field's response): 16 min on 16 vCPUs (AMD EPYC)."]}}